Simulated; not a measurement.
{"material": "P2/c MgWO₄(110) on Fm-3m HfO₂(110)", "family": "junctions of semiconductors and insulators", "design": {"substrate": "HfO2 Fm-3m", "film": "MgWO4", "fit": 1}, "method": "One abrupt interface between two stoichiometric slabs in vacuum, at 0 K, with the film strained to the substrate. Indices are on the axes of each space group's standard setting. Each crystal was relaxed beforehand in r²SCAN+rVV10 in VASP. The learned potential PET-MAD ranked its faces and endings, and with D3 chose the arrangement, and but for magnetic metals and some other magnets set the film's thinning and inner displacements and each slab's far face, which DFT holds as they are. r²SCAN+rVV10 in our DFT code (PAW, 480 eV, dipole correction) relaxed up to 6 Å on each side of the interface, and the same atoms of each slab alone, for up to three pairs of endings. The values are those of the pair with the highest work of separation less the cost of its two cuts, which is the potential's less what the bare slabs gain in DFT. Band edges are those of the unstrained bulk crystals in HSE06, plus any spin–orbit shift from r²SCAN in VASP, lined up by the atoms' potentials in each slab's middle, and followed to the interface along any field there.", "check_against_measurements": {"summary": "The valence offsets were compared with published measurements on 103 pairs, whatever face was measured, and the conduction offsets on 40, many of them derived from measured gaps. They were 0.91 and 0.93 eV off (root mean square). Half of the valence offsets were within 0.38 eV, but 19 missed by over 1 eV, and the worst by 3.9 eV. Sorted afterwards, those with a face that is said to be made neutral by a partly filled plane, or with a warning of a field, did no better than predicting no change, and those with a gap of over 6 eV were about 1.2 eV off. The work and the dipole are unchecked. About a fifth of the library was added after this comparison: most of its magnets, ordered alloys and semimetals, every crystal of over 24 atoms, and those with Pr, Nd or a noble gas.", "properties": {"valence offset": {"bar": "missed, with a mean error in a change of 0.92 eV, against a bar of 0.35 and 1.76 for predicting no change", "least_change_taken_as_resolved": "0.95 eV"}, "conduction offset": {"bar": "missed, with a mean error in a change of 0.70 eV, against a bar of 0.35 and 1.42 for predicting no change", "least_change_taken_as_resolved": "0.95 eV"}}}, "known_limit": "Our DFT code often warns that a k-mesh, which is shifted off Γ, lacks the crystal's symmetry. For 107 bulk crystals with that warning, the HSE06 gaps were within 0.1 eV of VASP's. Its effect on the slabs is untested.", "warnings": ["Nothing tests how far the two crystals would react in time, or whether this interface could be grown. Other faces, endings or oxygen contents can give very different values."], "substrate": {"formula": "HfO2", "space_group": "Fm-3m", "lattice_lengths_A": [5.038, 5.038, 5.038], "face": "(110)", "cells_in_the_ending": 1, "outer_planes_before_relaxing": "HfO₂, HfO₂ at 1.8 Å", "on_the_relaxed_bare_face": "each element's outermost atom lies at a depth of 0.0 Å for O and 0.3 Å for Hf", "hse06_gap_eV": 5.43, "r2scan_rvv10_gap_without_spin_orbit_coupling_eV": 4.29, "spin_orbit_coupling_included": true, "bare_ionisation_energy_eV": 6.62, "bare_electron_affinity_eV": 1.19}, "film": {"formula": "MgWO4", "space_group": "P2/c", "lattice_lengths_A": [4.658, 5.651, 4.908], "face": "(110)", "cells_in_the_ending": 1, "outer_planes_before_relaxing": "MgWO₂, O₂ at 0.8 Å, O₂ at 2.0 Å, MgWO₂ at 2.7 Å", "on_the_relaxed_bare_face": "each element's outermost atom lies at a depth of 0.0 Å for O, 0.7 Å for Mg and 0.8 Å for W", "note": "The lattice lengths are the unstrained crystal's, and the bare levels the strained film's.", "hse06_gap_eV": 4.81, "r2scan_rvv10_gap_without_spin_orbit_coupling_eV": 3.78, "spin_orbit_coupling_included": true, "bare_ionisation_energy_eV": 8.37, "bare_electron_affinity_eV": 3.55}, "fit": "1 cell of MgWO₄(110) on 2 of HfO₂(110), with [001] along [001], in 35.9 Å² and 138 atoms; the film is strained by +2.7% and −2.7% in the plane and +0.6% along its normal", "values": {"valence_offset_eV": -0.91, "conduction_offset_eV": -1.53, "work_of_separation_J_per_m2": 2.67, "shortest_distance_across_A": 1.99, "interface_dipole_eV": 0.83, "alignment": "staggered (type II), with the lower conduction edge in MgWO₄ and the higher valence edge in HfO₂"}, "standard_errors": {}, "definitions": {"valence_offset_eV": "The film's valence edge less the substrate's.", "conduction_offset_eV": "The film's conduction edge less the substrate's.", "work_of_separation_J_per_m2": "The energy to part the interface into two relaxed slabs, with the film still strained.", "shortest_distance_across_A": "The shortest distance between an atom of the substrate and one of the film.", "interface_dipole_eV": "How far joining raises the film's levels against the substrate's, from where a common vacuum level puts them."}, "search": ["the learned potential PET-MAD, with D3's dispersion, relaxed 32 placings of 2 pairs of endings, and has a work of separation of 2.61 J/m² for this one", "HfO₂ ends, before relaxing and in one cell of its face, in HfO₂, HfO₂ at 1.8 Å", "MgWO₄ ends, before relaxing and in one cell of its face, in MgWO₂, O₂ at 0.8 Å, O₂ at 2.0 Å, MgWO₂ at 2.7 Å"], "other_endings": [], "bonding": "shortest distance across 1.99 Å (W–O, the film's atom first); contacts within 1.17 times their covalent radii and 0.7 Å of both atoms' shortest: W–O 5.6 per nm² at 1.99–2.19 Å, Mg–O 5.6 per nm² at 2.04–2.11 Å, O–Hf 11.1 per nm² at 2.06–2.51 Å", "structure": {"cell_A": [[0.0, 5.038, 0.0], [-7.125, 0.0, 0.0], [0.0, 0.0, 53.76]], "symbols": "Hf O O Hf O O Hf O O Hf O O Hf O O Hf O O Hf O O Hf O O Hf O O Hf O O Hf O O Hf O O Hf O O Hf O O Hf O O Hf O O Hf O O Hf O O Hf O O Hf O O Hf O O Hf O O O O Mg W O O O O W Mg O O O O Mg W O O O O W Mg O O O O Mg W O O O O W Mg O O O O Mg W O O O O W Mg O O O O Mg W O O O O W Mg O O O O Mg W O O O O W Mg O O", "substrate_atoms": 66, "positions_from_the_learned_potential_A": [[-7.12, 5.03, 6.84], [-1.78, 1.21, 6.59], [-1.78, 3.82, 6.59], [-1.78, 2.52, 8.24], [-7.12, 3.76, 8.41], [-3.56, 1.26, 8.41], [-3.56, 0.0, 10.26], [-1.78, 1.26, 10.19], [-1.78, 3.78, 10.19], [-1.78, 2.52, 11.98], [-3.56, 3.78, 11.98], [-0.0, 1.26, 11.98], [-3.56, 0.0, 13.76], [-1.78, 1.26, 13.76], [-1.78, 3.78, 13.76], [-1.78, 2.52, 15.54], [-3.56, 3.78, 15.54], [-3.56, 1.26, 15.54], [-3.56, 0.0, 17.32], [-1.78, 1.26, 17.32], [-1.78, 3.78, 17.32], [-1.78, 2.52, 19.1], [-3.56, 3.78, 19.1], [-3.56, 1.26, 19.1], [-3.55, 0.04, 20.84], [-1.69, 1.35, 20.99], [-1.88, 3.89, 20.84], [-1.72, 2.49, 22.72], [-3.45, 3.55, 22.93], [-3.74, 1.01, 22.65], [-3.42, 4.95, 24.47], [-1.91, 1.32, 24.38], [-1.49, 3.92, 24.63], [-3.56, 5.03, 6.84], [-5.34, 1.21, 6.59], [-5.34, 3.82, 6.59], [-5.34, 2.52, 8.24], [-3.56, 3.76, 8.41], [-7.12, 1.26, 8.41], [-0.0, 0.0, 10.26], [-5.34, 1.26, 10.19], [-5.34, 3.78, 10.19], [-5.34, 2.52, 11.98], [0.0, 3.78, 11.98], [-3.56, 1.26, 11.98], [0.0, 0.0, 13.76], [-5.34, 1.26, 13.76], [-5.34, 3.78, 13.76], [-5.34, 2.52, 15.54], [0.0, 3.78, 15.54], [0.0, 1.26, 15.54], [0.0, 0.0, 17.32], [-5.34, 1.26, 17.32], [-5.34, 3.78, 17.32], [-5.34, 2.52, 19.1], [0.0, 3.78, 19.1], [0.0, 1.26, 19.1], [-7.1, 5.0, 20.93], [-5.42, 1.35, 20.83], [-5.2, 3.85, 20.98], [-5.31, 2.5, 22.66], [-0.03, 3.46, 22.34], [-6.89, 1.02, 22.89], [-7.08, 0.2, 24.74], [-5.0, 1.31, 24.89], [-5.6, 3.81, 24.32], [-0.88, 0.54, 47.1], [-4.03, 0.0, 47.17], [-6.03, 0.31, 46.52], [-2.43, 5.03, 46.35], [-2.06, 3.37, 45.95], [-5.4, 2.06, 45.89], [-2.72, 0.88, 44.82], [-6.36, 4.32, 44.79], [-5.5, 2.72, 44.26], [-1.98, 2.66, 44.1], [-3.88, 3.45, 43.95], [-0.18, 1.79, 43.91], [-5.12, 1.12, 43.2], [-1.4, 4.45, 43.11], [-3.36, 0.15, 42.94], [-6.94, 0.2, 42.84], [-6.04, 3.67, 42.37], [-2.48, 1.92, 42.21], [-7.09, 0.93, 41.23], [-3.51, 4.25, 41.1], [-2.6, 2.68, 40.61], [-6.2, 2.71, 40.54], [-1.0, 3.46, 40.35], [-4.44, 1.75, 40.31], [-2.26, 1.12, 39.53], [-5.7, 4.44, 39.49], [-0.5, 0.15, 39.3], [-4.1, 0.18, 39.24], [-3.18, 3.65, 38.74], [-6.73, 1.93, 38.62], [-4.21, 0.91, 37.61], [-0.63, 4.23, 37.49], [-6.84, 2.66, 36.99], [-3.32, 2.69, 36.93], [-5.24, 3.43, 36.74], [-1.56, 1.72, 36.7], [-6.5, 1.1, 35.91], [-2.82, 4.42, 35.88], [-4.74, 0.13, 35.69], [-1.22, 0.16, 35.62], [-0.3, 3.63, 35.13], [-3.85, 1.9, 35.0], [-1.32, 0.89, 34.0], [-4.87, 4.21, 33.87], [-3.96, 2.64, 33.38], [-0.43, 2.67, 33.31], [-2.36, 3.41, 33.12], [-5.8, 1.7, 33.08], [-3.62, 1.08, 32.3], [-7.06, 4.4, 32.26], [-1.86, 0.11, 32.07], [-5.46, 0.14, 32.01], [-4.54, 3.6, 31.51], [-0.97, 1.88, 31.39], [-5.59, 0.89, 30.4], [-2.02, 4.18, 30.26], [-1.11, 2.62, 29.77], [-4.68, 2.66, 29.7], [-6.63, 3.38, 29.5], [-2.93, 1.69, 29.44], [-0.76, 1.04, 28.69], [-4.2, 4.41, 28.67], [-6.11, 0.13, 28.49], [-2.59, 0.1, 28.37], [-1.67, 3.57, 27.89], [-5.18, 1.91, 27.78], [-2.77, 0.75, 26.72], [-6.32, 4.3, 26.65], [-5.44, 2.73, 26.21], [-1.87, 2.55, 26.08], [-3.71, 3.39, 25.95], [-0.0, 1.85, 25.97]], "relaxed_positions_A": [[-7.12, 5.03, 6.84], [-1.78, 1.21, 6.59], [-1.78, 3.82, 6.59], [-1.78, 2.52, 8.24], [-7.12, 3.76, 8.41], [-3.56, 1.26, 8.41], [-3.56, 0.0, 10.26], [-1.78, 1.26, 10.19], [-1.78, 3.78, 10.19], [-1.78, 2.52, 11.98], [-3.56, 3.78, 11.98], [0.0, 1.26, 11.98], [-3.56, 0.0, 13.76], [-1.78, 1.26, 13.76], [-1.78, 3.78, 13.76], [-1.78, 2.52, 15.54], [-3.56, 3.78, 15.54], [-3.56, 1.26, 15.54], [-3.56, 0.0, 17.32], [-1.78, 1.26, 17.32], [-1.78, 3.78, 17.32], [-1.78, 2.52, 19.1], [-3.56, 3.78, 19.1], [-3.56, 1.26, 19.1], [-3.55, 0.04, 20.84], [-1.7, 1.34, 20.99], [-1.88, 3.88, 20.84], [-1.72, 2.49, 22.72], [-3.45, 3.56, 22.91], [-3.74, 1.02, 22.65], [-3.43, 4.95, 24.47], [-1.92, 1.32, 24.38], [-1.5, 3.91, 24.62], [-3.56, 5.03, 6.84], [-5.34, 1.21, 6.59], [-5.34, 3.82, 6.59], [-5.34, 2.52, 8.24], [-3.56, 3.76, 8.41], [-7.12, 1.26, 8.41], [-0.0, 0.0, 10.26], [-5.34, 1.26, 10.19], [-5.34, 3.78, 10.19], [-5.34, 2.52, 11.98], [0.0, 3.78, 11.98], [-3.56, 1.26, 11.98], [0.0, 0.0, 13.76], [-5.34, 1.26, 13.76], [-5.34, 3.78, 13.76], [-5.34, 2.52, 15.54], [0.0, 3.78, 15.54], [0.0, 1.26, 15.54], [0.0, 0.0, 17.32], [-5.34, 1.26, 17.32], [-5.34, 3.78, 17.32], [-5.34, 2.52, 19.1], [0.0, 3.78, 19.1], [0.0, 1.26, 19.1], [-7.1, 5.0, 20.93], [-5.42, 1.35, 20.83], [-5.21, 3.85, 20.97], [-5.31, 2.5, 22.67], [-0.03, 3.46, 22.34], [-6.9, 1.02, 22.89], [-7.09, 0.2, 24.74], [-5.0, 1.32, 24.88], [-5.6, 3.82, 24.31], [-0.89, 0.54, 47.11], [-4.04, 0.0, 47.18], [-6.03, 0.31, 46.52], [-2.44, 5.04, 46.36], [-2.06, 3.37, 45.95], [-5.41, 2.06, 45.89], [-2.73, 0.88, 44.83], [-6.37, 4.32, 44.79], [-5.5, 2.72, 44.27], [-1.98, 2.66, 44.1], [-3.89, 3.45, 43.96], [-0.19, 1.79, 43.92], [-5.12, 1.12, 43.21], [-1.41, 4.45, 43.11], [-3.37, 0.15, 42.94], [-6.94, 0.21, 42.85], [-6.04, 3.67, 42.37], [-2.48, 1.92, 42.21], [-7.1, 0.93, 41.23], [-3.52, 4.25, 41.1], [-2.61, 2.68, 40.61], [-6.21, 2.71, 40.54], [-1.0, 3.46, 40.35], [-4.45, 1.75, 40.32], [-2.27, 1.12, 39.53], [-5.71, 4.44, 39.5], [-0.51, 0.15, 39.31], [-4.11, 0.18, 39.24], [-3.19, 3.65, 38.75], [-6.74, 1.93, 38.62], [-4.21, 0.91, 37.61], [-0.64, 4.23, 37.49], [-6.85, 2.66, 37.0], [-3.32, 2.69, 36.93], [-5.24, 3.43, 36.74], [-1.56, 1.72, 36.7], [-6.51, 1.1, 35.92], [-2.83, 4.42, 35.88], [-4.75, 0.13, 35.69], [-1.22, 0.16, 35.63], [-0.31, 3.63, 35.13], [-3.86, 1.9, 35.01], [-1.33, 0.89, 34.0], [-4.88, 4.21, 33.88], [-3.97, 2.64, 33.38], [-0.44, 2.67, 33.31], [-2.36, 3.41, 33.13], [-5.81, 1.7, 33.09], [-3.63, 1.08, 32.3], [-7.07, 4.4, 32.27], [-1.87, 0.11, 32.08], [-5.47, 0.14, 32.01], [-4.55, 3.6, 31.52], [-0.98, 1.88, 31.39], [-5.6, 0.89, 30.4], [-2.03, 4.18, 30.27], [-1.11, 2.62, 29.77], [-4.69, 2.66, 29.7], [-6.63, 3.38, 29.51], [-2.94, 1.69, 29.45], [-0.76, 1.04, 28.69], [-4.2, 4.41, 28.67], [-6.11, 0.13, 28.49], [-2.59, 0.1, 28.38], [-1.67, 3.57, 27.9], [-5.18, 1.91, 27.77], [-2.76, 0.76, 26.74], [-6.31, 4.31, 26.64], [-5.44, 2.73, 26.2], [-1.87, 2.55, 26.09], [-3.71, 3.39, 25.94], [-0.01, 1.86, 25.95]], "largest_force_eV_per_A": 0.073}, "run_times": ["structure search with the learned potential PET-MAD and D3 (138 atoms): 483 s on 16 vCPUs (AMD EPYC).", "r²SCAN+rVV10 potentials and edges of a bulk crystal in our DFT code, 2 runs (3 to 12 atoms): 5 to 7 s each on 16 vCPUs (AMD EPYC, Intel Xeon).", "HSE06 band edges of a bulk crystal in our DFT code, 2 runs (3 to 12 atoms): 8 to 13 s each on 16 vCPUs (AMD EPYC, Intel Xeon).", "r²SCAN+rVV10 relaxation of a slab in our DFT code, 3 runs (66 to 138 atoms): 57 to 142 s each on 16 vCPUs (Intel Xeon).", "r²SCAN+rVV10 single point of a slab in our DFT code, 3 runs (66 to 138 atoms): 56 to 229 s each on 16 vCPUs (Intel Xeon)."]}